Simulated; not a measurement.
{"title": "Diffusion of Sn through V₂N, as an interstitial", "series": ["Guests in V₂N, between the sites", "Sn in conducting nitrides, between the sites"], "method": "Plane-wave PAW DFT in our DFT code, in a neutral periodic cell of the ideal crystal, of fixed size, at 0 K, with no zero-point energy or spin–orbit coupling. The learned potential PET-MAD-S 1.6 proposed starting structures, and gives none of the values. r²SCAN relaxed them with quicker settings: a 2×2×2 k-mesh, a smearing of 0.2 eV, coarser grids, larger cores for a host's late metals, and plane waves that fade out around 390 eV. r²SCAN's energies are single points at those structures, on a 6×6×6 mesh (interpolated from a coarser one) with that cutoff at 510 eV and a search for lower electronic and magnetic states, and are extrapolated from a smearing of 0.1 eV to none. PBEsol, RPBE and optB86b-vdW gave single points on the coarse mesh, with spin only where r²SCAN has moments and with those structures stretched to each one's own lattice, and take r²SCAN's correction for the mesh.", "search": "The potential found 61 forms and tried 236 paths between them. r²SCAN then made 26 relaxations, screened the saddles that could matter by single points, and made 14 climbing-image elastic bands, from bent starts. No saddle's vibrations were calculated. The search lets the guest push out a host atom that stays near, but adds no other defect to the ideal crystal. This is diffusion through the perfect lattice, while in a real film grain boundaries are often much faster.", "definitions": "The migration barrier is the highest saddle of the lowest path found on which the guest can travel without end, over the defect's lowest form. The highest saddle over the guest's own element is the solution energy plus the barrier. The guest comes from white (β) Sn. A relaxation volume is by how much the defect would swell the crystal at a fixed shape (which the bulk modulus also assumes), and directions are on the conventional cell's three axes.", "known_errors": "Interstitials' barriers in compounds haven't been checked against measurements. In tests, a final mesh 1.6 times as dense moved 9 barriers by 0.01 eV on average (0.4% of their size, and 0.03 eV at most), and 21 vacancies' formation energies by 0.03 eV on average (1.4% of their size, and 0.13 eV at most). Cells of twice the size moved 14 barriers by 0.09 eV on average (3.0% of their size, and 0.39 eV at most), and 12 vacancies' formation energies by 0.07 eV on average (2.3% of their size, and 0.29 eV at most). VASP in our DFT code's place moved 7 barriers by 0.01 eV on average (0.3% of their size, and 0.02 eV at most), and 4 vacancies' formation energies by 0.01 eV on average (0.3% of their size, and 0.02 eV at most). The search can miss a lower path or form. Of 53 routes that a test searched again, twice as hard and with other potentials, 4 ended with a saddle or a resting form over 0.1 eV lower, and 2 with one that much higher, by up to 23% of the barrier. ", "host": {"name": "V₂N", "structure": "ε-Fe₂N type, a hexagonal metal with half its octahedral holes filled", "space_group": "P-31m (162)", "r²SCAN lattice constants, Å": [4.876, 4.876, 4.515], "r²SCAN bulk modulus, GPa": 287, "supercell": "108 sites, at least 10.75 Å from their images", "formation energy, eV per atom": {"r²SCAN": -1.1, "PBEsol": -1.12, "RPBE": -0.85, "optB86b-vdW": -1.1}, "r²SCAN mean Bader charges, e": {"V": 0.89, "N": -1.79}, "r²SCAN chemical potentials, in eV from the pure elements'": {"V-rich": {"V": 0.0, "N": -3.29}, "N-rich": {"V": -1.64, "N": 0.0}}}, "values": {"migration barrier, eV": {"r²SCAN": 2.43, "PBEsol": 2.36, "RPBE": 2.18, "optB86b-vdW": 2.28}, "solution energy, eV": {"r²SCAN": 7.31, "PBEsol": 7.35, "RPBE": 7.15, "optB86b-vdW": 7.12}, "highest saddle over the guest's own element, eV": {"r²SCAN": 9.74, "PBEsol": 9.72, "RPBE": 9.33, "optB86b-vdW": 9.4}, "directions": "That barrier is for travel within the (0 0 1) plane or any equivalent.", "migration barrier in all three dimensions (an upper bound), eV": {"r²SCAN": 3.38, "PBEsol": 3.3, "RPBE": 3.07, "optB86b-vdW": 3.19}, "agreement": "r²SCAN, PBEsol, RPBE and optB86b-vdW put the migration barrier from 2.18 to 2.43 eV, a spread of 10% of r²SCAN's value."}, "rates": {"about": "Each is log₁₀ of a rate in s⁻¹, as ν exp(−E/kT) with that functional's energy. ν is 14 THz, the frequency in a sine-shaped well of the limiting hop's r²SCAN height, length and mass. That leaves out the entropy and the number of equivalent hops, which can add two or more decades, and an error of 0.1 eV is 0.75 decades at 400 °C.", "one interstitial's passages over the highest saddle": {"100 °C": {"r²SCAN": -19.6, "PBEsol": -18.8, "RPBE": -16.4, "optB86b-vdW": -17.7}, "400 °C": {"r²SCAN": -5.0, "PBEsol": -4.6, "RPBE": -3.2, "optB86b-vdW": -3.9}, "800 °C": {"r²SCAN": 1.7, "PBEsol": 2.0, "RPBE": 2.9, "optB86b-vdW": 2.4}}}, "the lowest form, in r²SCAN": {"form": "The guest lies off the sites, 0.98 Å from the nearest. Empty or shared sites: N (1.0 Å from the guest), V (1.6 Å from the guest), V (1.6 Å from the guest), V (1.6 Å from the guest). An atom of V (2.4 Å from the guest) lies off the sites, 1.93 Å from an atom of N. An atom of V (2.4 Å from the guest) lies off the sites, 1.93 Å from an atom of N. An atom of V (2.4 Å from the guest) lies off the sites, 1.93 Å from an atom of N. An atom of N (3.1 Å from the guest) lies off the sites, 1.96 Å from an atom of V.", "guest's nearest atoms' distances, Å": {"V": [2.38, 2.38, 2.38, 2.67, 2.67, 2.67, 2.86, 2.86, 2.86]}, "guest's Bader charge, e": -0.89, "guest's Bader volume, Å³": 20.0, "guest's moment, μB": 0.0, "relaxation volume, Å³": 24.5, "atoms around the guest (x y z from it, Å)": "V 1.42 1.86 0.42; V -2.33 0.30 0.42; V 0.90 -2.16 0.42; V -0.86 1.44 -2.08; V -0.81 -1.46 -2.08; V 1.67 0.03 -2.08; V -0.83 -1.40 2.36; V -0.79 1.42 2.36; V 1.62 -0.02 2.36; N 0.00 0.00 -3.10; N -2.55 1.51 -1.07; N 2.58 1.45 -1.07; N -0.03 -2.96 -1.07; N -2.51 -1.44 1.30; N 2.51 -1.46 1.30; N 0.01 2.90 1.30; V -1.65 -2.81 0.14; V 3.26 -0.02 0.14; V -1.61 2.84 0.14"}, "the highest saddle, in r²SCAN": {"on a hop in which": "an atom of N moves 2.03 Å", "guest's nearest atoms' distances, Å": {"V": [2.35, 2.37, 2.43, 2.68, 2.71, 2.75, 2.76, 2.84, 2.95, 3.02], "N": [2.79]}, "guest's Bader charge, e": -0.86, "guest's Bader volume, Å³": 19.9, "guest's moment, μB": 0.0, "relaxation volume, Å³": 25.9, "atoms around the guest (x y z from it, Å)": "V -2.25 0.66 -0.25; V 1.59 -1.74 -0.27; V 1.64 1.78 0.19; V -0.62 -1.36 2.22; V -0.51 1.49 2.21; V -0.33 1.60 -2.22; V -0.52 -1.46 -2.29; N -2.24 -1.30 1.03; V 1.86 0.02 2.15; V 1.97 0.01 -2.20; V -1.31 -2.72 -0.03; N 0.30 -2.87 -1.22; N 0.32 2.92 1.11; N -2.03 1.04 -2.28; V -1.34 2.95 0.05; N 0.31 0.04 -3.25; N 2.81 -1.41 1.12; N 0.26 0.04 3.33; N 2.88 1.45 -1.24"}, "path": {"about": "Energies here are r²SCAN's with the quicker settings, over form A, which is the lowest with the final ones. These hops can be repeated without end, and each round advances the guest by 2.44 Å along [1 1 0] on average.", "forms": {"A": {"energy, eV": 0.0, "form": "The guest lies off the sites, 0.98 Å from the nearest. Empty or shared sites: N (1.0 Å from the guest), V (1.6 Å from the guest), V (1.6 Å from the guest), V (1.6 Å from the guest). An atom of V (2.4 Å from the guest) lies off the sites, 1.93 Å from an atom of N. An atom of V (2.4 Å from the guest) lies off the sites, 1.93 Å from an atom of N. An atom of V (2.4 Å from the guest) lies off the sites, 1.93 Å from an atom of N. An atom of N (3.1 Å from the guest) lies off the sites, 1.96 Å from an atom of V."}, "B": {"energy, eV": 0.11, "form": "The guest lies off the sites, 1.07 Å from the nearest. Empty or shared sites: N (1.1 Å from the guest), V (1.5 Å from the guest), V (1.7 Å from the guest), V (1.7 Å from the guest). An atom of V (2.3 Å from the guest) lies off the sites, 1.93 Å from an atom of N. An atom of V (2.4 Å from the guest) lies off the sites, 1.93 Å from an atom of N. An atom of V (2.4 Å from the guest) lies off the sites, 1.9 Å from an atom of N. An atom of N (3.2 Å from the guest) lies off the sites, 1.95 Å from an atom of V."}, "C": {"energy, eV": 0.52, "form": "The guest lies off the sites, 1.12 Å from the nearest. Empty or shared sites: N (1.1 Å from the guest), V (1.4 Å from the guest), V (1.8 Å from the guest), N (2.8 Å from the guest). An atom of V (2.3 Å from the guest) lies off the sites, 2.12 Å from an atom of V. An atom of V (2.4 Å from the guest) lies off the sites, 1.92 Å from an atom of N. An atom of N (3.2 Å from the guest) lies off the sites, 1.95 Å from an atom of V. An atom of N (4.1 Å from the guest) lies off the sites, 1.94 Å from an atom of V."}, "D": {"energy, eV": 0.89, "form": "The guest lies off the sites, 1.19 Å from the nearest. Empty or shared sites: V (1.2 Å from the guest), N (1.3 Å from the guest), N (2.7 Å from the guest). An atom of V (2.4 Å from the guest) lies off the sites, 2.02 Å from an atom of N. An atom of N (3.3 Å from the guest) lies off the sites, 1.95 Å from an atom of V. An atom of N (4.1 Å from the guest) lies off the sites, 1.93 Å from an atom of V."}, "E": {"energy, eV": 1.24, "form": "The guest lies off the sites, 0.76 Å from the nearest. Empty or shared sites: V (0.8 Å from the guest), N (2.0 Å from the guest), N (2.0 Å from the guest). An atom of V (2.4 Å from the guest) lies off the sites, 2.14 Å from an atom of N. An atom of N (3.8 Å from the guest) lies off the sites, 1.94 Å from an atom of V. An atom of N (3.8 Å from the guest) lies off the sites, 1.94 Å from an atom of V."}}, "hops": [{"from": "A", "to": "B", "in which": "an atom of V moves 0.71 Å", "top, eV": 0.14}, {"from": "B", "to": "C", "in which": "an atom of N moves 2.03 Å", "top, eV": 2.43}, {"from": "C", "to": "D", "in which": "an atom of V moves 0.87 Å", "top, eV": 0.9}, {"from": "D", "to": "E", "in which": "an atom of V moves 1.14 Å and the guest moves 0.99 Å", "top, eV": 1.47}, {"from": "E", "to": "D", "in which": "an atom of V moves 1.14 Å and the guest moves 0.99 Å", "top, eV": 1.47}, {"from": "D", "to": "C", "in which": "an atom of V moves 0.87 Å", "top, eV": 0.9}, {"from": "C", "to": "B", "in which": "an atom of N moves 2.03 Å", "top, eV": 2.43}, {"from": "B", "to": "A", "in which": "an atom of V moves 0.71 Å", "top, eV": 0.14}]}, "run_times": ["r²SCAN relaxation of the perfect supercell, in our DFT code (108 atoms): 55 s on 16 vCPUs (AMD EPYC).", "r²SCAN single points at the full cutoff, on the fine mesh with a search for lower electronic states, and on the coarse mesh, in our DFT code (108 atoms): 657 s on 16 vCPUs (AMD EPYC).", "single points in PBEsol, RPBE, optB86b-vdW, in our DFT code (108 atoms): 103 s on 8 vCPUs (AMD EPYC).", "relaxations of a reference crystal or molecule in each functional, in our DFT code, 8 runs (1 to 9 atoms): 8 to 49 s each on 8 vCPUs (AMD EPYC).", "a search for forms and paths with the learned potential PET-MAD-S 1.6, which only proposes structures (109 atoms): 3,215 s on 8 vCPUs (Intel Xeon).", "a stretch of the search for the lowest path, which is many r²SCAN relaxations and elastic bands, in our DFT code (109 atoms): 321 s on one H100.", "r²SCAN single points at the full cutoff, on the fine mesh with a search for lower electronic states, and on the coarse mesh, in our DFT code, 3 runs (109 atoms): 46 to 59 s each on one H100.", "single points in PBEsol, RPBE, optB86b-vdW, in our DFT code (109 atoms): 32 s on one H100."]}